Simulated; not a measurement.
{"formula": "Ti4Mn3Au", "space_group": "P4/mmm", "property": "magnetic ground state among collinear orders", "method": {"name": "r²SCAN", "program": "dft", "known_error": "On metals of V to Ni other than oxides and halides in our tests, it told rightly whether a magnet has a net moment or is an antiferromagnet in 82 of 96, made strong magnets' net moments 14% too large on average, and gave moments to 13 of 22 that have no magnetic order. Its competing phases and elements may have used any of our builds. Put on one zero, their energies agreed within 0.13 meV per atom in nine of ten, but about one magnetic run in fifty ended in another state."}, "notes": ["The moments are spins alone, and a site's is that within a sphere whose radius is about 0.4 of its atom's shortest bond.", "A label such as Ti1 counts that element's sites, in the structure's order.", "The values with spin–orbit coupling rest on a further run, with no atom moved and the spins started along c. All the others leave it out.", "Moments that are too large can reverse the polarisation's sign, as they do in iron.", "In our tests r²SCAN made most magnetic metals' net moments too large, a few by over half. A weak moment can be several times too large, and even a large one may not be real."], "caution": "Some of these results are doubtful; see the notes after them.", "values": {"magnetic_order": "ferrimagnetic", "kind_of_order_is_decided_in_this_method": true, "net_moment_μB_per_formula_unit": 1.58, "magnetisation_T": 0.16, "site_moments_μB": {"Ti1": -0.7, "Ti2": -0.29, "Mn1": 2.88, "Mn2": 0.72}, "spin_polarisation_at_fermi_level_percent": -28, "with_spin_orbit": {"sizes_of_spin_moments_μB": {"Ti": {"from": 0.29, "to": 0.68}, "Mn": {"from": 0.71, "to": 2.9}}, "net_spin_moment_μB_per_formula_unit": 1.59}, "without_it_on_the_same_k_points": {"sizes_of_spin_moments_μB": {"Ti": {"from": 0.29, "to": 0.68}, "Mn": {"from": 0.71, "to": 2.9}}, "net_spin_moment_μB_per_formula_unit": 1.58}, "list_of_orders": [{"order": "parallel spins on Mn1 with Ti1 opposed", "energy_meV_per_magnetic_atom": 0}, {"order": "spins opposed in none of the Mn1–Mn1 pairs at 3.02 Å, none at 4.27 Å and all at 12.67 Å", "energy_meV_per_magnetic_atom": 3.4}, {"order": "spins opposed in half of the Mn1–Mn1 pairs at 3.02 Å, half at 4.27 Å and none at 12.67 Å", "energy_meV_per_magnetic_atom": 73}, {"order": "spins opposed in half of the Mn1–Mn1 pairs at 3.02 Å, all at 4.27 Å and none at 12.67 Å", "energy_meV_per_magnetic_atom": 87}, {"order": "spins opposed in all of the Mn1–Mn1 pairs at 3.02 Å, none at 4.27 Å and none at 12.67 Å (1.5 to 3.0 μB on Mn)", "energy_meV_per_magnetic_atom": 110}]}, "structure": {"cell": {"a": 3.021, "c": 12.671}, "sites": [["Ti", "2g", 0, 0, 0.1282], ["Ti", "2g", 0, 0, 0.3523], ["Mn", "1c", 0.5, 0.5, 0], ["Mn", "2h", 0.5, 0.5, 0.2444], ["Au", "1d", 0.5, 0.5, 0.5]], "relaxed_in": "r²SCAN", "starting_structure": "a guess, made by putting other elements into another crystal's structure, and relaxing or resizing it with learned potentials"}, "ground_state": {"method": "r²SCAN", "program": "dft", "energy_above_hull_meV_per_atom": 38}, "notes_on_the_results": {"notes": ["By their coarse meshes of k-points, the list's energies can be several meV off.", "The polarisation is averaged over about 0.1 eV, and is negative since it favours the minority spin.", "No state is clearly lower than this one, of those found from 21 collinear starts. The list's distances and energies, per Mn, are from rougher runs with fewer k-points, on the structure relaxed from parallel spins. With the full k-points, and relaxed only where that promised a gain, the best other state whose large spins aren't parallel lies 4.9 meV per Mn higher. The list leaves out further states, from +87 up."]}}